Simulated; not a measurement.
{"material": "P-62m Pt₂Ge(10-10) on Fm-3m CsF(110)", "family": "metals on semiconductors and insulators", "design": {"substrate": "CsF", "film": "Pt2Ge", "fit": 1}, "method": "One abrupt interface between two stoichiometric slabs in vacuum, at 0 K, with the film strained to the substrate. Indices are on the axes of each space group's standard setting. Each crystal was relaxed beforehand in r²SCAN+rVV10 in VASP. The learned potential PET-MAD ranked its faces and endings, and with D3 chose the arrangement, and but for magnetic metals and some other magnets set the film's thinning and inner displacements and each slab's far face, which DFT holds as they are. r²SCAN+rVV10 in our DFT code (PAW, 480 eV, dipole correction) relaxed up to 6 Å on each side of the interface, and the same atoms of each slab alone, for up to three pairs of endings. The values are those of the pair with the highest work of separation less the cost of its two cuts, which is the potential's less what the bare slabs gain in DFT. Band edges are those of the unstrained bulk crystals in HSE06, plus any spin–orbit shift from r²SCAN in VASP, lined up by the atoms' potentials in each slab's middle, and followed to the interface along any field there.", "check_against_measurements": {"summary": "The barriers were compared with published measurements on 249 pairs, whatever face was measured and with a pair's two barriers related by its measured gap, and were 0.45 eV off for electrons and 0.53 for holes (root mean square), with the largest misses on wide gaps. Their differences between two substrates under one metal beat predicting none, though for electrons only narrowly without the gaps of over 5 eV, but those between two metals on one substrate didn't: they were 0.44 eV off against 0.38, though 70% of those measured at 0.2 eV or more had the right sign. The works were compared with those of 62 pairs, mostly from liquid drops on ceramics or glass and then raised by 28% (the median by which the solid metals' calculated surface energies exceed their liquids' measured surface tensions), and were 0.76 J/m² too high on average, most of all on nitrides, SiC and diamond, and their differences were worse than predicting none (1.04 against 0.54 J/m²). The dipole is unchecked. Where two metals' barriers were calculated to differ by 0.65 eV or more, the measured difference was typically a third of that, so a ranking of metals is the calculation's, and may not hold in real contacts. The 25 electron barriers that were calculated at 0.6 eV or less, with 1.5 eV or more for holes, were 0.5 eV too low on average. About a fifth of the library was added after this comparison: most of its magnets, ordered alloys and semimetals, every crystal of over 24 atoms, and those with Pr, Nd or a noble gas. Eleven electron barriers with those metals, seven of them Cr's, were then 0.77 eV off, or 0.43 without Cr on BN, which was 2.2 eV too low. Three more were stopped unfinished.", "properties": {"electron barrier": {"bar": "missed, with an error in a change of substrate of 0.63 eV, against a bar of 0.40 and 1.31 for predicting no change", "least_change_taken_as_resolved": "0.65 eV"}, "hole barrier": {"bar": "missed, with an error in a change of substrate of 0.80 eV, against a bar of 0.40 and 1.71 for predicting no change", "least_change_taken_as_resolved": "0.8 eV"}}, "failed": {"a barrier's change between two metals on one substrate": "an error of 0.44 eV, against a bar of 0.40 and 0.38 for predicting no change", "work of separation": "an error in a change of 1.04 J/m², against a bar of 0.45 and 0.54 for predicting no change"}}, "known_limit": "Against measurements of liquid metals on crystals with a gap, this method's works of separation did worse than predicting no change. They are those of ideal, clean faces, and can be many times the measured ones, above all on diamond, SiC and nitrides. Our DFT code often warns that a k-mesh, which is shifted off Γ, lacks the crystal's symmetry. For 107 bulk crystals with that warning, the HSE06 gaps were within 0.1 eV of VASP's. Its effect on the slabs is untested.", "warnings": ["Nothing tests how far the two crystals would react in time, or whether this interface could be grown. Other faces, endings or oxygen contents can give very different values."], "caution": "Some of these results are doubtful; see the notes after them.", "substrate": {"formula": "CsF", "space_group": "Fm-3m", "lattice_lengths_A": [5.951, 5.951, 5.951], "face": "(110)", "cells_in_the_ending": 1, "outer_planes_before_relaxing": "CsF, CsF at 2.1 Å", "on_the_relaxed_bare_face": "each element's outermost atom lies at a depth of 0.0 Å for Cs and 0.2 Å for F", "hse06_gap_eV": 7.35, "r2scan_rvv10_gap_without_spin_orbit_coupling_eV": 6.09, "spin_orbit_coupling_included": true, "bare_ionisation_energy_eV": 6.72, "bare_electron_affinity_eV": -0.63}, "film": {"formula": "Pt2Ge", "space_group": "P-62m", "lattice_lengths_A": [6.712, 6.712, 3.548], "face": "(10-10)", "cells_in_the_ending": 1, "outer_planes_before_relaxing": "PtGe, Pt at 0.6 Å, Pt₂Ge at 2.2 Å", "on_the_relaxed_bare_face": "each element's outermost atom lies at a depth of 0.0 Å for Ge and 0.1 Å for Pt", "note": "The lattice lengths are the unstrained crystal's, and the bare levels the strained film's.", "bare_work_function_eV": 5.04}, "fit": "6 cells of Pt₂Ge(10-10) on 6 of CsF(110), with [0001] along [1-1-2], in 150.2 Å² and 216 atoms; the film is strained by +2.7% and +2.4% in the plane and −4.2% along its normal", "values": {"electron_barrier_eV": 3.14, "hole_barrier_eV": 4.2, "work_of_separation_J_per_m2": 0.54, "shortest_distance_across_A": 1.91, "interface_dipole_eV": 2.52}, "standard_errors": {}, "definitions": {"electron_barrier_eV": "The substrate's conduction edge less the Fermi level.", "hole_barrier_eV": "The Fermi level less the substrate's valence edge.", "work_of_separation_J_per_m2": "The energy to part the interface into two relaxed slabs, with the film still strained.", "shortest_distance_across_A": "The shortest distance between an atom of the substrate and one of the film.", "interface_dipole_eV": "How far joining raises the film's levels against the substrate's, from where a common vacuum level puts them."}, "search": ["the learned potential PET-MAD, with D3's dispersion, relaxed 32 placings, and has a work of separation of 0.52 J/m² for this one", "CsF ends, before relaxing and in one cell of its face, in CsF, CsF at 2.1 Å", "Pt₂Ge ends, before relaxing and in one cell of its face, in PtGe, Pt at 0.6 Å, Pt₂Ge at 2.2 Å"], "other_endings": [], "bonding": "shortest distance across 1.91 Å (Ge–F, the film's atom first); contacts within 1.17 times their covalent radii and 0.7 Å of both atoms' shortest: Ge–F 0.7 per nm² at 1.91 Å, Pt–F 1.3 per nm² at 2.16–2.19 Å, Ge–Cs 4.0 per nm² at 3.36–4.23 Å, Pt–Cs 6.7 per nm² at 3.39–4.18 Å", "structure": {"cell_A": [[4.208, 5.951, 0.0], [-16.831, 11.901, 0.0], [0.0, 0.0, 43.2]], "symbols": "Cs F Cs F Cs F Cs F Cs F Cs F Cs F Cs F Cs F Cs F Cs F Cs F Cs F Cs F Cs F Cs F Cs F Cs F Cs F Cs F Cs F Cs F Cs F Cs F Cs F Cs F Cs F Cs F Cs F Cs F Cs F Cs F Cs F Cs F Cs F Cs F Cs F Cs F Cs F Cs F Cs F Cs F Cs F Cs F Cs F Cs F Cs F Cs F Cs F Cs F Cs F Cs F Cs F Cs F Pt Ge Pt Pt Pt Ge Pt Ge Pt Pt Ge Pt Pt Pt Ge Pt Ge Pt Pt Ge Pt Pt Pt Ge Pt Ge Pt Pt Ge Pt Pt Pt Ge Pt Ge Pt Pt Ge Pt Pt Pt Ge Pt Ge Pt Pt Ge Pt Pt Pt Ge Pt Ge Pt Pt Ge Pt Pt Pt Ge Pt Ge Pt Pt Ge Pt Pt Pt Ge Pt Ge Pt Pt Ge Pt Pt Pt Ge Pt Ge Pt Pt Ge Pt Pt Pt Ge Pt Ge Pt Pt Ge Pt Pt Pt Ge Pt Ge Pt Pt Ge Pt Pt Pt Ge Pt Ge Pt", "substrate_atoms": 108, "positions_from_the_learned_potential_A": [[-12.62, 11.9, 6.95], [-12.61, 8.92, 7.15], [-10.51, 14.88, 9.07], [-10.53, 11.91, 8.92], [-12.64, 11.9, 11.16], [-12.62, 14.88, 11.22], [-10.52, 14.88, 13.3], [-10.52, 11.9, 13.3], [-12.62, 11.9, 15.4], [-12.62, 14.88, 15.4], [-10.52, 14.88, 17.51], [-14.73, 11.9, 17.51], [-12.6, 11.91, 19.52], [-12.55, 14.85, 19.67], [-10.37, 14.86, 21.68], [-10.39, 11.94, 21.73], [-12.55, 11.9, 23.47], [-11.8, 14.7, 24.2], [-8.42, 5.95, 6.95], [-4.2, 8.92, 7.15], [-6.3, 8.93, 9.07], [-6.32, 5.96, 8.92], [-4.22, 11.9, 11.16], [-8.41, 8.93, 11.22], [-6.31, 8.93, 13.3], [-6.31, 5.95, 13.3], [-8.42, 5.95, 15.4], [-8.42, 8.93, 15.4], [-6.31, 8.93, 17.51], [-6.31, 11.9, 17.51], [-8.41, 5.96, 19.68], [-8.41, 8.9, 19.69], [-6.22, 8.96, 21.86], [-6.4, 5.93, 21.9], [-8.44, 6.34, 23.95], [-8.44, 9.11, 23.59], [-8.42, 11.9, 6.95], [-8.4, 8.92, 7.15], [-10.51, 8.93, 9.07], [-6.32, 11.91, 8.92], [-8.43, 11.9, 11.16], [-12.62, 8.93, 11.22], [-10.52, 8.93, 13.3], [-6.31, 11.9, 13.3], [-8.42, 11.9, 15.4], [-12.62, 8.93, 15.4], [-10.52, 8.93, 17.51], [-10.52, 11.9, 17.51], [-8.33, 11.85, 19.69], [-12.6, 8.94, 19.59], [-10.52, 8.94, 21.77], [-6.35, 11.96, 21.98], [-8.4, 11.84, 24.27], [-12.68, 9.06, 24.17], [-4.21, 5.95, 6.95], [-4.2, 2.97, 7.15], [-2.09, 8.93, 9.07], [-2.11, 5.96, 8.92], [-4.22, 5.95, 11.16], [-4.2, 8.93, 11.22], [-2.1, 8.93, 13.3], [-2.1, 5.95, 13.3], [-4.21, 5.95, 15.4], [-4.21, 8.93, 15.4], [-2.1, 8.93, 17.51], [-6.31, 5.95, 17.51], [-4.28, 5.94, 19.66], [-4.24, 8.95, 19.61], [-2.21, 8.87, 21.87], [-2.24, 5.89, 21.73], [-4.25, 5.56, 23.96], [-4.2, 8.57, 24.07], [-0.0, 0.0, 6.95], [-12.61, 14.87, 7.15], [-14.71, 14.88, 9.07], [-14.73, 11.91, 8.92], [4.19, 5.95, 11.16], [0.0, 2.97, 11.22], [2.1, 2.98, 13.3], [-14.73, 11.9, 13.3], [0.0, 0.0, 15.4], [0.0, 2.98, 15.4], [2.1, 2.98, 17.51], [2.1, 5.95, 17.51], [4.18, 5.97, 19.62], [0.07, 2.97, 19.63], [-14.67, 14.87, 21.74], [-14.75, 11.86, 21.69], [-0.01, 0.13, 23.89], [-0.03, 2.91, 23.42], [-0.0, 5.95, 6.95], [0.01, 2.97, 7.15], [-2.09, 2.98, 9.07], [2.1, 5.96, 8.92], [-0.01, 5.95, 11.16], [-4.2, 2.97, 11.22], [-2.1, 2.98, 13.3], [2.1, 5.95, 13.3], [0.0, 5.95, 15.4], [0.0, 8.93, 15.4], [-2.1, 2.98, 17.51], [-2.1, 5.95, 17.51], [-0.06, 5.93, 19.64], [-0.09, 8.9, 19.61], [-2.22, 2.88, 21.71], [2.12, 5.86, 21.77], [-0.13, 5.8, 23.67], [-0.12, 8.67, 23.75], [-12.63, 13.9, 36.24], [-7.43, 12.46, 36.25], [-9.56, 13.97, 35.9], [-9.1, 11.4, 34.6], [-11.74, 15.51, 34.14], [-11.22, 12.91, 34.42], [-9.37, 13.83, 32.84], [-13.05, 16.46, 32.44], [-12.11, 13.54, 32.1], [-9.31, 11.59, 30.92], [-9.83, 14.48, 30.52], [-12.0, 15.85, 30.28], [-11.58, 13.19, 29.41], [-8.72, 13.49, 28.53], [-13.75, 14.72, 28.88], [-12.85, 16.17, 27.15], [-11.29, 14.75, 26.03], [-10.82, 12.59, 26.9], [-7.02, 9.94, 36.24], [-1.82, 8.49, 36.25], [-3.95, 10.0, 35.9], [-3.48, 7.44, 34.6], [-6.13, 11.54, 34.14], [-5.61, 8.94, 34.42], [-3.76, 9.87, 32.84], [-7.44, 12.49, 32.44], [-6.5, 9.57, 32.1], [-3.73, 7.63, 31.13], [-4.6, 10.4, 30.62], [-6.57, 11.95, 30.28], [-6.26, 9.46, 28.8], [-3.38, 9.2, 28.81], [-8.39, 10.95, 28.57], [-6.46, 12.13, 27.52], [-4.59, 10.73, 27.13], [-3.9, 8.64, 26.15], [-1.41, 5.97, 36.24], [-13.04, 16.42, 36.25], [1.66, 6.03, 35.9], [2.13, 3.47, 34.6], [-0.52, 7.57, 34.14], [-0.0, 4.98, 34.42], [1.85, 5.9, 32.84], [-1.83, 8.52, 32.44], [-0.89, 5.61, 32.1], [1.96, 3.58, 31.04], [0.87, 6.51, 30.65], [-1.16, 7.91, 30.17], [-0.69, 5.65, 28.6], [2.35, 5.46, 29.1], [-2.51, 7.12, 27.62], [-0.89, 8.76, 26.57], [0.76, 6.99, 26.93], [1.25, 4.56, 26.8], [-14.74, 10.93, 36.24], [-9.53, 9.48, 36.25], [-11.67, 10.99, 35.9], [-11.2, 8.43, 34.6], [-13.85, 12.53, 34.14], [-13.33, 9.93, 34.42], [-11.48, 10.86, 32.84], [-15.15, 13.48, 32.44], [-14.22, 10.57, 32.1], [-11.43, 8.63, 30.88], [-12.26, 11.11, 30.53], [-14.23, 12.71, 30.28], [-13.92, 10.44, 28.63], [-10.81, 10.4, 28.63], [-16.06, 11.98, 28.62], [-14.88, 13.57, 27.04], [-13.1, 11.91, 26.8], [-13.17, 9.51, 26.24], [-9.13, 6.96, 36.24], [-3.92, 5.52, 36.25], [-6.06, 7.02, 35.9], [-5.59, 4.46, 34.6], [-8.24, 8.56, 34.14], [-7.72, 5.97, 34.42], [-5.87, 6.89, 32.84], [-9.54, 9.51, 32.44], [-8.61, 6.6, 32.1], [-5.85, 4.67, 30.97], [-6.53, 7.53, 30.55], [-8.71, 8.87, 30.28], [-8.19, 6.35, 29.13], [-4.89, 6.72, 28.8], [-11.05, 8.51, 27.12], [-8.59, 8.65, 27.48], [-6.25, 7.73, 26.89], [-6.42, 5.24, 27.08], [-3.52, 2.99, 36.24], [-15.14, 13.45, 36.25], [-0.45, 3.06, 35.9], [0.02, 0.49, 34.6], [-2.63, 4.6, 34.14], [-2.11, 2.0, 34.42], [-0.26, 2.92, 32.84], [-3.93, 5.55, 32.44], [-3.0, 2.63, 32.1], [-0.15, 0.68, 30.97], [-1.13, 3.55, 30.65], [-3.03, 5.06, 30.23], [-2.83, 2.42, 29.01], [0.27, 2.83, 28.9], [-4.93, 4.01, 28.73], [-3.03, 4.74, 27.28], [-0.95, 3.58, 26.72], [-1.0, 1.17, 27.08]], "relaxed_positions_A": [[-12.62, 11.9, 6.95], [-12.61, 8.92, 7.15], [-10.51, 14.88, 9.07], [-10.53, 11.91, 8.92], [-12.64, 11.9, 11.16], [-12.62, 14.88, 11.22], [-10.52, 14.88, 13.3], [-10.52, 11.9, 13.3], [-12.62, 11.9, 15.4], [-12.62, 14.88, 15.4], [-10.52, 14.88, 17.51], [-14.73, 11.9, 17.51], [-12.59, 11.91, 19.5], [-12.57, 14.86, 19.61], [-10.39, 14.85, 21.64], [-10.37, 11.91, 21.68], [-12.53, 11.92, 23.38], [-11.98, 14.8, 24.09], [-8.42, 5.95, 6.95], [-4.2, 8.92, 7.15], [-6.3, 8.93, 9.07], [-6.32, 5.96, 8.92], [-4.22, 11.9, 11.16], [-8.41, 8.93, 11.22], [-6.31, 8.93, 13.3], [-6.31, 5.95, 13.3], [-8.42, 5.95, 15.4], [-8.42, 8.93, 15.4], [-6.31, 8.93, 17.51], [-6.31, 11.9, 17.51], [-8.42, 5.93, 19.64], [-8.41, 8.87, 19.64], [-6.25, 8.92, 21.81], [-6.37, 5.85, 21.8], [-8.49, 6.23, 23.76], [-8.46, 9.0, 23.48], [-8.42, 11.9, 6.95], [-8.4, 8.92, 7.15], [-10.51, 8.93, 9.07], [-6.32, 11.91, 8.92], [-8.43, 11.9, 11.16], [-12.62, 8.93, 11.22], [-10.52, 8.93, 13.3], [-6.31, 11.9, 13.3], [-8.42, 11.9, 15.4], [-12.62, 8.93, 15.4], [-10.52, 8.93, 17.51], [-10.52, 11.9, 17.51], [-8.35, 11.83, 19.65], [-12.61, 8.94, 19.56], [-10.59, 8.9, 21.74], [-6.37, 11.89, 21.84], [-8.42, 11.69, 24.26], [-12.78, 9.07, 23.98], [-4.21, 5.95, 6.95], [-4.2, 2.97, 7.15], [-2.09, 8.93, 9.07], [-2.11, 5.96, 8.92], [-4.22, 5.95, 11.16], [-4.2, 8.93, 11.22], [-2.1, 8.93, 13.3], [-2.1, 5.95, 13.3], [-4.21, 5.95, 15.4], [-4.21, 8.93, 15.4], [-2.1, 8.93, 17.51], [-6.31, 5.95, 17.51], [-4.27, 5.92, 19.62], [-4.19, 8.91, 19.65], [-2.27, 8.82, 21.98], [-2.24, 5.87, 21.73], [-4.3, 5.61, 23.87], [-4.4, 8.54, 24.15], [-0.0, 0.0, 6.95], [-12.61, 14.87, 7.15], [-14.71, 14.88, 9.07], [-14.73, 11.91, 8.92], [4.19, 5.95, 11.16], [0.0, 2.97, 11.22], [2.1, 2.98, 13.3], [-14.73, 11.9, 13.3], [0.0, 0.0, 15.4], [0.0, 2.98, 15.4], [2.1, 2.98, 17.51], [2.1, 5.95, 17.51], [4.18, 5.99, 19.61], [-0.02, 2.97, 19.64], [-14.65, 14.91, 21.71], [-14.71, 11.88, 21.59], [0.09, 0.14, 23.73], [-0.05, 2.91, 23.26], [-0.0, 5.95, 6.95], [0.01, 2.97, 7.15], [-2.09, 2.98, 9.07], [2.1, 5.96, 8.92], [-0.01, 5.95, 11.16], [-4.2, 2.97, 11.22], [-2.1, 2.98, 13.3], [2.1, 5.95, 13.3], [0.0, 5.95, 15.4], [0.0, 8.93, 15.4], [-2.1, 2.98, 17.51], [-2.1, 5.95, 17.51], [-0.07, 5.91, 19.63], [-0.13, 8.88, 19.67], [-2.35, 2.87, 21.81], [2.07, 5.9, 21.76], [-0.15, 5.72, 23.71], [-0.45, 8.6, 24.29], [-12.56, 13.97, 36.14], [-7.35, 12.53, 36.15], [-9.49, 14.04, 35.81], [-9.02, 11.47, 34.51], [-11.67, 15.57, 34.05], [-11.15, 12.98, 34.32], [-9.3, 13.9, 32.75], [-12.97, 16.52, 32.35], [-12.04, 13.61, 32.0], [-9.26, 11.66, 30.84], [-9.69, 14.55, 30.44], [-11.89, 15.89, 30.19], [-11.42, 13.19, 29.38], [-8.73, 13.47, 28.39], [-13.49, 14.63, 28.83], [-13.05, 16.2, 27.02], [-11.42, 14.84, 25.92], [-10.83, 12.72, 26.78], [-6.95, 10.01, 36.14], [-1.74, 8.56, 36.15], [-3.88, 10.07, 35.81], [-3.41, 7.5, 34.51], [-6.06, 11.61, 34.05], [-5.54, 9.01, 34.32], [-3.69, 9.93, 32.75], [-7.36, 12.56, 32.35], [-6.43, 9.64, 32.0], [-3.7, 7.72, 30.98], [-4.55, 10.45, 30.53], [-6.55, 11.9, 30.19], [-6.23, 9.54, 28.43], [-3.25, 9.37, 28.76], [-8.31, 10.99, 28.43], [-6.3, 12.27, 27.43], [-4.41, 10.84, 27.01], [-4.49, 8.5, 26.31], [-1.34, 6.04, 36.14], [-12.96, 16.49, 36.15], [1.73, 6.1, 35.81], [2.2, 3.54, 34.51], [-0.45, 7.64, 34.05], [0.07, 5.04, 34.32], [1.92, 5.97, 32.75], [-1.75, 8.59, 32.35], [-0.82, 5.68, 32.0], [2.08, 3.64, 30.81], [0.94, 6.61, 30.59], [-1.12, 7.89, 30.09], [-0.74, 5.87, 28.22], [2.23, 5.67, 28.9], [-2.57, 7.33, 27.38], [-0.56, 8.62, 26.61], [1.16, 6.85, 26.86], [1.07, 4.39, 26.72], [-14.66, 11.0, 36.14], [-9.46, 9.55, 36.15], [-11.59, 11.06, 35.81], [-11.12, 8.5, 34.51], [-13.77, 12.6, 34.05], [-13.25, 10.0, 34.32], [-11.4, 10.93, 32.75], [-15.07, 13.55, 32.35], [-14.14, 10.64, 32.0], [-11.32, 8.66, 30.7], [-12.16, 11.1, 30.45], [-14.12, 12.72, 30.22], [-13.8, 10.41, 28.53], [-10.78, 10.53, 28.45], [-15.88, 11.89, 28.47], [-14.75, 13.72, 26.96], [-13.08, 11.94, 26.69], [-13.26, 9.56, 26.06], [-9.05, 7.03, 36.14], [-3.85, 5.58, 36.15], [-5.98, 7.09, 35.81], [-5.51, 4.53, 34.51], [-8.16, 8.63, 34.05], [-7.64, 6.04, 34.32], [-5.79, 6.96, 32.75], [-9.46, 9.58, 32.35], [-8.53, 6.67, 32.0], [-5.73, 4.71, 30.9], [-6.39, 7.64, 30.43], [-8.53, 9.0, 30.21], [-8.14, 6.45, 29.13], [-4.86, 6.82, 28.62], [-11.2, 8.6, 27.03], [-8.79, 8.66, 27.45], [-6.7, 7.51, 26.9], [-6.22, 5.13, 26.85], [-3.44, 3.06, 36.14], [-15.07, 13.52, 36.15], [-0.37, 3.13, 35.81], [0.1, 0.56, 34.51], [-2.55, 4.66, 34.05], [-2.03, 2.07, 34.32], [-0.18, 2.99, 32.75], [-3.85, 5.62, 32.35], [-2.92, 2.7, 32.0], [-0.06, 0.7, 30.73], [-1.1, 3.68, 30.56], [-2.96, 5.2, 30.09], [-2.77, 2.56, 28.9], [0.25, 2.83, 28.87], [-4.89, 4.03, 28.7], [-3.15, 4.95, 27.17], [-1.19, 3.55, 26.81], [-0.63, 1.13, 26.9]], "largest_force_eV_per_A": 0.036}, "notes_on_the_results": {"warnings": ["The joined cell has rearranged, moving an atom of Pt in Pt₂Ge by 2.1 Å, and another search could end elsewhere.", "Alone, the slab of Pt₂Ge has rearranged, moving an atom of Ge by 1.8 Å, much as in the joined cell. Its bare levels are that slab's, and the work is measured against it.", "In the joined cell, through much of the slab of Pt₂Ge, some distances between neighbours have changed by about 0.4 Å beyond any strain, so it may no longer have the structure that is named."]}, "run_times": ["structure search with the learned potential PET-MAD and D3 (216 atoms): 574 s on 16 vCPUs (AMD EPYC).", "r²SCAN+rVV10 potentials and edges of a bulk crystal in our DFT code (2 atoms): 6 s on 16 vCPUs (AMD EPYC).", "HSE06 band edges of a bulk crystal in our DFT code (2 atoms): 6 s on 16 vCPUs (AMD EPYC).", "r²SCAN+rVV10 relaxation of a slab in our DFT code, 4 runs (108 to 216 atoms): 174 to 3,671 s each on 16 vCPUs (Intel Xeon).", "r²SCAN+rVV10 single point of a slab in our DFT code (216 atoms): 520 s on 60 vCPUs (AMD EPYC).", "r²SCAN+rVV10 single point of a slab in our DFT code, 2 runs (108 atoms): 231 to 379 s each on 16 vCPUs (Intel Xeon)."]}